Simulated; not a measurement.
{"series": "Pairs of S on a site of C with a defect on a site of C in 4H-SiC, at the charge +1", "what_changes": "the partner", "about": "These values are gathered from the members' own records, and the series may have further members that aren't given here. A pair of members is compared in the methods that have both. The methods disagree on it if two put it in opposite orders, each by more than any stated margin, and it's otherwise too close to tell if one is within that margin. Signs are counted likewise. A percentage is null where the mean size is within the margin. Agreement between methods doesn't show that they're right.", "quantities": [{"quantity": "the relaxation volume with the Fermi level tied to the conduction band's edge, in Å³", "methods_and_checks": ["Plane-wave PAW DFT, from supercells' stresses, with each method on its own lattice. Against measurements, and as a share of their mean size, HSE06 missed the volumes of 12 dopants in Si, Ge, GaAs and diamond by 20% on average, the pressure shifts of 16 levels in Si, Ge, GaAs and InP by 19%, and the traceless dipoles of 6 defects in Si and diamond by 26%, with every clear sign right. Most of those levels' shifts are largely the band's own. No other host was checked, and so no oxide or nitride."], "members": [{"member": "B on a site of C", "HSE06": 14.6, "DD-r²SCAN": 14.8, "r²SCAN": 14.9}, {"member": "N on a site of C", "HSE06": 9.3, "DD-r²SCAN": 9.4, "r²SCAN": 9.5}, {"member": "O on a site of C", "HSE06": 11.6, "DD-r²SCAN": 12.0, "r²SCAN": 12.2}, {"member": "a vacancy of C", "HSE06": 7.6, "DD-r²SCAN": 8.0, "r²SCAN": 8.1}], "agreement": {"margin": 0.7, "all methods": {"on_each_member's_sign": {"agree": 4, "disagree": 0}, "on_each_pair's_order": {"agree": 6, "disagree": 0}}, "DD-r²SCAN against HSE06": {"on_each_member's_sign": {"agree": 4, "disagree": 0}, "on_each_pair's_order": {"agree": 6, "disagree": 0}, "mean_difference": 0.275, "mean_absolute_difference_as_percent_of_the_mean_size": 2.6, "mean_absolute_difference_in_changes_between_members_as_percent_of_their_mean_size": 4.7}, "r²SCAN against HSE06": {"on_each_member's_sign": {"agree": 4, "disagree": 0}, "on_each_pair's_order": {"agree": 6, "disagree": 0}, "mean_difference": 0.4, "mean_absolute_difference_as_percent_of_the_mean_size": 3.7, "mean_absolute_difference_in_changes_between_members_as_percent_of_their_mean_size": 6.0}}}]}